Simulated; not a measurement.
{"material": "amorphous Ge₂₈Ga₇Te₆₅", "family": "chalcogenide glasses", "design": {"Ge": 28, "As": 0, "Sb": 0, "Si": 0, "Ga": 7, "chalcogens": {"Te": 100}}, "nominal_atomic_percent": {"Ge": 28, "Ga": 7, "Te": 65.0}, "method": "One small cell of this glass, which a learned potential quenched from the melt. r²SCAN-D3 in the DFT code relaxed the atoms without spin, in a cell whose volume the potential had set, and HSE06 was run on the result. A gap lies between a cell's highest filled and lowest empty levels at Γ. The gap without tail states leaves about four orbitals per hundred atoms out of each band. The formation energy is from the elements' crystals, with no correction. The quench is many orders of magnitude faster than any real melt's, and the glass has no hydrogen or pores, so a deposited film may be denser or lighter. This composition may crystallise or unmix when it is really melted. In tests r²SCAN-D3 lowered the potential's resting cells by 20 to 75 meV/atom, so the potential's structures are approximate.", "check_against_measurements": "None of these values has been checked against measurements.", "atoms_in_the_cell": {"Ga": 6, "Ge": 23, "Te": 53}, "shows_crystalline_order": false, "formation_energy_ev_per_atom": -0.005, "r2scan_gap_ev": 0.558, "r2scan_gap_without_tail_states_ev": 0.911, "hse06_gap_ev": 0.88, "hse06_gap_without_tail_states_ev": 1.255, "relaxation": {"converged": true, "steps": 13, "energy_change_ev": -2.147, "largest_force_left_ev_per_angstrom": 0.064}, "structure_from_the_learned_potential": {"cubic_cell_side_angstrom": 14.03, "positions_angstrom": {"Ga": [[4.67, 5.898, 13.974], [11.497, 2.475, 8.981], [3.482, 9.862, 0.526], [0.204, 13.712, 9.3], [5.55, 11.648, 3.765], [7.187, 1.299, 9.465]], "Ge": [[2.549, 3.773, 5.879], [8.665, 13.904, 3.46], [1.264, 4.112, 0.504], [10.481, 12.128, 0.64], [2.374, 4.594, 2.623], [9.747, 4.014, 11.747], [13.528, 1.074, 5.506], [5.995, 9.969, 6.994], [5.498, 9.05, 9.254], [13.994, 10.626, 0.922], [9.506, 2.102, 1.013], [7.716, 0.085, 13.211], [0.906, 1.289, 3.319], [5.998, 12.421, 7.348], [2.146, 12.183, 5.607], [9.247, 8.33, 8.564], [12.749, 9.499, 12.812], [10.362, 8.286, 1.719], [0.036, 5.714, 10.152], [12.74, 9.442, 10.206], [10.314, 3.159, 4.705], [3.616, 5.77, 8.526], [8.003, 5.365, 1.882]], "Te": [[1.276, 1.101, 11.215], [7.023, 1.048, 1.643], [6.81, 4.039, 3.835], [0.956, 7.257, 12.148], [11.042, 0.306, 2.283], [3.154, 4.088, 12.787], [11.761, 6.745, 3.255], [5.864, 1.019, 11.696], [8.212, 8.884, 6.238], [0.644, 5.081, 4.459], [8.185, 13.098, 8.575], [5.367, 2.407, 7.898], [4.148, 5.953, 6.022], [1.318, 12.751, 3.078], [7.018, 4.723, 13.6], [11.963, 12.932, 5.704], [10.509, 10.47, 9.342], [12.209, 12.194, 12.726], [11.545, 10.505, 2.52], [1.532, 0.537, 7.124], [13.77, 10.952, 6.35], [13.303, 7.507, 8.291], [10.527, 8.094, 13.15], [1.674, 8.99, 2.164], [7.845, 7.946, 2.326], [5.643, 4.6, 9.61], [5.005, 8.323, 13.091], [4.712, 12.036, 1.324], [0.677, 11.089, 9.371], [9.016, 1.037, 5.767], [1.914, 10.876, 12.528], [8.616, 4.999, 5.684], [3.422, 2.318, 3.441], [3.056, 8.117, 9.437], [7.424, 7.593, 10.285], [13.94, 1.95, 0.971], [11.656, 13.964, 9.315], [10.54, 4.552, 1.703], [4.241, 6.367, 2.478], [5.24, 13.807, 5.281], [10.784, 6.274, 8.01], [12.401, 3.268, 6.629], [4.329, 9.66, 4.999], [3.998, 12.62, 9.024], [2.568, 13.511, 13.009], [8.977, 3.289, 9.188], [8.161, 11.358, 3.628], [5.441, 11.144, 10.852], [10.018, 1.357, 12.525], [12.488, 3.755, 11.088], [1.671, 4.077, 8.911], [8.197, 11.562, 13.394], [13.517, 5.963, 0.078]]}}, "structure_relaxed_by_dft": {"cubic_cell_side_angstrom": 14.03, "positions_angstrom": {"Ga": [[4.658, 5.415, 13.987], [11.354, 2.485, 8.941], [3.516, 9.536, 0.658], [0.016, 13.704, 9.418], [5.438, 11.502, 3.754], [7.233, 1.318, 9.384]], "Ge": [[2.351, 3.736, 5.878], [8.57, 13.761, 3.34], [1.248, 3.974, 0.469], [10.762, 12.271, 0.471], [2.175, 4.574, 2.637], [9.826, 4.293, 11.77], [13.447, 1.03, 5.585], [5.977, 9.969, 6.941], [5.449, 9.136, 9.242], [0.21, 10.58, 1.036], [8.81, 2.625, 1.326], [7.933, 0.246, 13.264], [0.709, 1.092, 3.299], [5.985, 12.439, 7.294], [2.254, 12.197, 5.743], [9.069, 8.324, 8.613], [12.833, 9.581, 12.932], [10.309, 8.647, 1.563], [0.151, 5.785, 10.211], [12.592, 9.59, 10.313], [10.839, 3.246, 4.384], [3.726, 5.655, 8.378], [8.189, 5.744, 1.727]], "Te": [[1.001, 0.812, 11.562], [6.766, 0.8, 1.674], [7.241, 4.238, 3.658], [1.741, 7.047, 11.959], [10.762, 0.354, 2.045], [3.195, 3.547, 12.884], [11.867, 7.007, 2.792], [6.085, 1.074, 11.717], [7.995, 8.478, 6.25], [0.53, 5.234, 4.464], [8.218, 13.209, 8.318], [5.123, 2.314, 8.21], [4.424, 5.507, 5.922], [1.355, 12.594, 3.124], [7.194, 4.522, 13.653], [11.608, 13.182, 5.871], [10.367, 10.502, 9.287], [12.682, 12.303, 12.813], [11.354, 10.775, 2.553], [1.357, 0.547, 7.26], [13.674, 11.003, 6.427], [13.079, 7.628, 8.47], [10.253, 8.721, 13.009], [1.726, 8.804, 2.375], [7.824, 8.257, 2.267], [5.452, 4.476, 9.93], [4.715, 7.858, 12.99], [5.088, 11.532, 1.173], [0.497, 11.043, 9.103], [9.325, 1.175, 5.43], [1.923, 10.727, 12.749], [9.142, 5.005, 5.47], [3.089, 2.236, 3.461], [3.039, 8.06, 9.058], [7.291, 7.703, 10.411], [13.844, 1.826, 0.916], [11.477, 0.02, 9.661], [10.732, 5.02, 1.28], [4.312, 5.972, 2.463], [4.965, 13.716, 5.243], [10.675, 6.246, 8.585], [12.449, 3.252, 6.634], [4.21, 9.562, 5.074], [4.029, 12.638, 9.04], [2.863, 13.359, 12.961], [8.902, 3.462, 9.249], [8.085, 11.371, 4.182], [5.362, 11.118, 10.873], [10.089, 1.805, 12.912], [12.608, 3.751, 11.021], [1.576, 4.157, 8.746], [8.606, 11.753, 13.153], [13.906, 6.088, 13.797]]}}, "run_times": ["a learned potential's quench at 0.5 K/ps in LAMMPS, 4 melts to a run, 4 runs (400 atoms): 5,594 to 6,719 s each on 4 vCPUs (AMD EPYC).", "a learned potential's quench of 6 small cells in LAMMPS (80 atoms): 360 s on 4 vCPUs (AMD EPYC).", "r²SCAN-D3 relaxation, 6 runs (79 to 83 atoms): 107 to 423 s each on 16 vCPUs (AMD EPYC, Intel Xeon).", "r²SCAN-D3 single point, 6 runs (79 to 83 atoms): 11 to 29 s each on 16 vCPUs (AMD EPYC, Intel Xeon).", "HSE06 single point, 6 runs (79 to 83 atoms): 29 to 108 s each on 16 vCPUs (AMD EPYC, Intel Xeon)."]}